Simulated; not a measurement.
{"reaction": "Rh(hfac)(CO)2 + HCl → RhCl(CO)2 + Hhfac", "what": "Protolysis in the gas: the Cl of HCl takes the place of hfac on Rh, and that leaves with its H.", "abbreviations": {"Hhfac": "hexafluoroacetylacetone (enol), C5H2O2F6", "hfac": "hexafluoroacetylacetonate, C5HO2F6"}, "about": "One reaction of two uncharged molecules in the gas. The first is a precursor for atomic layer or chemical vapour deposition, a fragment of one or the product of its earlier exchanges, and the other a co-reactant, etchant, by-product or radical that it may meet. Such reactions run where doses overlap, and are only analogues of those on a surface. The reaction was listed by rule, so the same pair may react faster in another way, and its molecules may never have been made. Each is taken as a monomer, though some, such as BH3 and many of Al's, dimerise. Formulas show which atoms are joined, and no multiple bonds.", "method": {"program": "PySCF 2.15.1, in Gaussian basis sets with density fitting. Elements beyond Kr have scalar-relativistic core potentials, and lighter ones no relativity.", "search": "The learned potential OrbMol-v2 searched each molecule's shapes, conformers and spins. It sought the path from random guesses with the bonds half made, and by drawing the free molecules together, and followed each saddle down on both sides. Isomers of one complex are taken to interconvert freely.", "structures": "The lowest few forms of each molecule and the lowest path's saddles were relaxed in ωB97X-D3(BJ), in def2-TZVP with def2-SVP on C and H. So were that path's intermediates, and the reactants' complex and the deepest one where the potential binds them by over 34 kJ/mol, in one whole spin. That functional also gave the harmonic vibrations (by finite differences), the dipoles, the Mayer bond orders and the Hirshfeld charges, whose free atoms are spherical, spin-restricted Hartree–Fock ones.", "energies": "Single points on those structures in def2-TZVPD, with no counterpoise correction. ωB97M-V is the main method, and each molecule has the spin that is lowest in it. Open shells are unrestricted, and so is a singlet saddle, pair's complex or molecule with a partly filled d shell, where ωB97X-D3(BJ) finds that lower. Those states were tested for stability only in that functional, from which the others start. The d⁰ molecules of Cr, Ru and Os were tested too, unless a doubt says otherwise, but are taken as open shells only where all four functionals prefer that by 8 kJ/mol or more, since exact exchange favours it. Other singlet molecules are restricted and untested. r²SCAN has no exact exchange, and usually puts barriers too low. Spin–orbit coupling is left out, but for the levels of free O, OH and halogen atoms, which are from separate first-order PBE0 runs in our DFT code.", "thermal_terms": "Ideal gases at 1 bar, of rigid rotors with unscaled harmonic vibrations, each in one conformer. The entropy of modes under about 100 cm⁻¹ is damped by Grimme's formula. All the methods share these terms.", "rates": "Transition-state theory from the free reactants over each saddle, with Eckart's tunnelling. That is in series with their meeting, as hard spheres 5 Å across, and with the products' parting, by detailed balance with such a meeting (or for a single product, with its falling apart at kT/h). They're forward rates, in the limit of high pressure, with any complex in a steady state. An error of 10 kJ/mol changes one eightfold at 300 °C. The shared entropies' error can be tenfold too, and isn't in the spread."}, "known_errors": ["Against measurements on small molecules, ωB97M-V missed three of our five marks. Its reaction enthalpies are off by 7 kJ/mol on average (8%) in 27 cases with no transition metal, which passed, and by 20 (24%) in 14 with one, which missed. Its 16 rates of abstraction are off threefold on average, which passed. Its 12 other rates are off twentyfold, and their changes between like cases by 106%, which missed. The worst are its only two of transition metals: Ti(NMe2)4 with NH3 is ten million times too slow, for no known reason, and Fe(CO)4 with H2, which changes spin, 20,000 times too fast. Its 20 activation energies are off by 7 kJ/mol (42%), which missed. In that order CCSD(T), which lacks that Ti case, is off by 6%, 16%, elevenfold, eightfold and 21%. Four more cases have no calculated rate. Nearly all the rates are of silanes and germanes, and none is of Mo, W, Ru, Rh or Ir, nor of an exchange between centres, a silylation, an addition to an oxo or a transfer of O.", "In 47 random cases with a rate, most of them small, a separate search from other random starts gave one over ten times higher in 1 (2%), by 300,000 times, and over ten times lower in 2.", "DFT refines only the potential's lowest saddle for a stage, unless that fails. "], "molecules": {"Rh(hfac)(CO)2": {"spin": "singlet", "reacting_bonds": ["Rh–O 2.05 Å, order 0.37; summed over that group's 2 donor atoms, 0.74"], "charges_e": ["Rh +0.25"], "dipole_D": 1.22, "symmetry_number": 2}, "HCl": {"spin": "singlet", "reacting_bonds": ["H–Cl 1.28 Å, order 0.99"], "dipole_D": 1.26, "symmetry_number": 1}, "RhCl(CO)2": {"spin": "singlet", "reacting_bonds": ["Rh–Cl 2.24 Å, order 0.84"], "charges_e": ["Rh +0.27"], "dipole_D": 3.4, "symmetry_number": 1}, "Hhfac": {"spin": "singlet", "reacting_bonds": ["H–O 0.99 Å, order 0.88"], "dipole_D": 0.63, "symmetry_number": 1}}, "reaction_enthalpy_at_298_K_kJ_mol": {"ωB97M-V": 85.8, "PW6B95-D3(BJ)": 81.8, "PBE0-D3(BJ)": 76.3, "r²SCAN-D4": 86.4, "range": "10.1 kJ/mol, 12% of their mean size", "signs": "agree"}, "of_which_zero_point_kJ_mol": 10.4, "reaction_entropy_at_298_K_J_mol_K": 59.2, "ωB97M-V_reaction_free_energy_at_1_bar_kJ_mol": {"100 °C": 63.3, "200 °C": 56.9, "300 °C": 50.7, "400 °C": 44.4}, "paths": [{"whole_spin": "singlet", "tries": 128, "path": "The lowest found. A lower one may exist.", "stages": [{"saddle_between": "the reactants' complex and the products' complex, by descents on the potential, whose saddle is like this one", "imaginary_mode_cm-1": "125i", "enthalpy_over_the_free_reactants_at_298_K_kJ_mol": {"ωB97M-V": 53.8, "PW6B95-D3(BJ)": 55.8, "PBE0-D3(BJ)": 52.1, "r²SCAN-D4": 51.3, "range": "4.5 kJ/mol, 8% of their mean size", "signs": "agree"}, "of_which_zero_point_kJ_mol": 0.9, "entropy_at_298_K_J_mol_K": -130.3, "parting": ["Rh–O 2.07 Å, order 0.31; summed over that group's 2 donor atoms, 0.42", "H–Cl 1.32 Å, order 0.86"], "forming": ["Rh–Cl 2.55 Å, order 0.39", "H–O 1.71 Å, order 0.07"], "charge_on_the_first_reactants_atoms_e": -0.11, "structure_Å": "Rh 0.00 0.00 0.00; C 0.46 0.61 -1.69; O 0.73 0.96 -2.73; C 0.85 1.46 0.75; O 1.36 2.35 1.24; O 0.83 -2.44 0.06; C 1.07 -2.98 1.16; C 0.59 -2.62 2.44; H 0.84 -3.24 3.29; C -0.23 -1.50 2.67; O -0.61 -0.59 1.89; C -0.79 -1.29 4.10; F -2.13 -1.30 4.07; F -0.38 -0.11 4.57; F -0.39 -2.24 4.96; C 2.00 -4.21 1.07; F 1.49 -5.11 0.21; F 2.19 -4.83 2.24; F 3.21 -3.83 0.61; Cl -1.69 -1.61 -1.03; H -0.71 -2.43 -0.69"}], "lowest_complexes_found": [{"what": "the products' complex", "enthalpy_over_the_free_reactants_at_298_K_kJ_mol": {"ωB97M-V": -8.2, "PW6B95-D3(BJ)": -7.8, "PBE0-D3(BJ)": -12.4, "r²SCAN-D4": -11.1, "range": "4.6 kJ/mol, 47% of their mean size", "signs": "agree"}, "entropy_at_298_K_J_mol_K": -122.8, "parting": ["Rh–O 2.12 Å, order 0.14", "H–Cl 2.19 Å, order 0.15"], "forming": ["Rh–Cl 2.33 Å, order 0.67", "H–O 1.00 Å, order 0.86"], "charge_on_the_first_reactants_atoms_e": 0.17}]}], "rates": {"°C": [100, 200, 300, 400], "log10_rate_constant_cm3_per_molecule_and_s": {"ωB97M-V": [-20.8, -19.1, -18.0, -17.1], "PW6B95-D3(BJ)": [-21.1, -19.3, -18.1, -17.3], "PBE0-D3(BJ)": [-20.6, -18.9, -17.8, -17.0], "r²SCAN-D4": [-20.5, -18.8, -17.7, -16.9], "range": [0.6, 0.5, 0.4, 0.4]}, "ωB97M-V_log10_chance_per_collision": [-11.4, -9.7, -8.6, -7.8], "ωB97M-V_limited_at_300_°C_by": "a saddle", "ωB97M-V_tunnelling_factor_at_the_highest_saddle": [1.0, 1.0, 1.0, 1.0]}, "run_times": ["search over shapes, conformers and spins, with the learned potential OrbMol-v2, 4 runs (2 to 19 atoms): 10 to 76 s each on 4 vCPUs (AMD EPYC).", "ωB97X-D3(BJ) relaxations and vibrations, and single points in four functionals, in PySCF (19 atoms): 2,607 s on 32 vCPUs (Intel Xeon).", "ωB97X-D3(BJ) relaxations and vibrations, and single points in four functionals, in PySCF (2 atoms): 8 s on 4 vCPUs (AMD EPYC).", "ωB97X-D3(BJ) relaxations and vibrations, and single points in four functionals, in PySCF, 2 runs (6 to 15 atoms): 933 to 1,873 s each on 16 vCPUs (AMD EPYC, Intel Xeon).", "search for a reaction's path, with the learned potential OrbMol-v2, 2 runs (21 atoms): 819 to 881 s each on 16 vCPUs (AMD EPYC).", "ωB97X-D3(BJ) saddle search and vibrations, and single points in four functionals, in PySCF (21 atoms): 3,026 s on 32 vCPUs (AMD EPYC).", "ωB97X-D3(BJ) relaxation of a complex, its vibrations, and single points in four functionals, in PySCF (21 atoms): 5,256 s on 32 vCPUs (Intel Xeon)."]}